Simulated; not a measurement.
{"material": "Pmmn CuTe(001) on R-3m KLaTe₂(0001)", "family": "metals on semiconductors and insulators", "design": {"substrate": "KLaTe2", "film": "CuTe", "fit": 1}, "method": "One abrupt interface between two stoichiometric slabs in vacuum, at 0 K, with the film strained to the substrate. Indices are on the axes of each space group's standard setting. Each crystal was relaxed beforehand in r²SCAN+rVV10 in VASP. The learned potential PET-MAD ranked its faces and endings, and with D3 chose the arrangement, and but for magnetic metals and some other magnets set the film's thinning and inner displacements and each slab's far face, which DFT holds as they are. r²SCAN+rVV10 in our DFT code (PAW, 480 eV, dipole correction) relaxed up to 6 Å on each side of the interface, and the same atoms of each slab alone, for up to three pairs of endings. The values are those of the pair with the highest work of separation less the cost of its two cuts, which is the potential's less what the bare slabs gain in DFT. Band edges are those of the unstrained bulk crystals in HSE06, plus any spin–orbit shift from r²SCAN in VASP, lined up by the atoms' potentials in each slab's middle, and followed to the interface along any field there.", "check_against_measurements": {"summary": "The barriers were compared with published measurements on 249 pairs, whatever face was measured and with a pair's two barriers related by its measured gap, and were 0.45 eV off for electrons and 0.53 for holes (root mean square), with the largest misses on wide gaps. Their differences between two substrates under one metal beat predicting none, though for electrons only narrowly without the gaps of over 5 eV, but those between two metals on one substrate didn't: they were 0.44 eV off against 0.38, though 70% of those measured at 0.2 eV or more had the right sign. The works were compared with those of 62 pairs, mostly from liquid drops on ceramics or glass and then raised by 28% (the median by which the solid metals' calculated surface energies exceed their liquids' measured surface tensions), and were 0.76 J/m² too high on average, most of all on nitrides, SiC and diamond, and their differences were worse than predicting none (1.04 against 0.54 J/m²). The dipole is unchecked. Where two metals' barriers were calculated to differ by 0.65 eV or more, the measured difference was typically a third of that, so a ranking of metals is the calculation's, and may not hold in real contacts. The 25 electron barriers that were calculated at 0.6 eV or less, with 1.5 eV or more for holes, were 0.5 eV too low on average. About a fifth of the library was added after this comparison: most of its magnets, ordered alloys and semimetals, every crystal of over 24 atoms, and those with Pr, Nd or a noble gas. Eleven electron barriers with those metals, seven of them Cr's, were then 0.77 eV off, or 0.43 without Cr on BN, which was 2.2 eV too low. Three more were stopped unfinished.", "properties": {"electron barrier": {"bar": "missed, with an error in a change of substrate of 0.63 eV, against a bar of 0.40 and 1.31 for predicting no change", "least_change_taken_as_resolved": "0.65 eV"}, "hole barrier": {"bar": "missed, with an error in a change of substrate of 0.80 eV, against a bar of 0.40 and 1.71 for predicting no change", "least_change_taken_as_resolved": "0.8 eV"}}, "failed": {"a barrier's change between two metals on one substrate": "an error of 0.44 eV, against a bar of 0.40 and 0.38 for predicting no change", "work of separation": "an error in a change of 1.04 J/m², against a bar of 0.45 and 0.54 for predicting no change"}}, "warnings": ["Nothing tests how far the two crystals would react in time, or whether this interface could be grown. Other faces, endings or oxygen contents can give very different values."], "caution": "Some of these results are doubtful; see the notes after them.", "substrate": {"formula": "KLaTe2", "space_group": "R-3m", "lattice_lengths_A": [4.692, 4.692, 24.261], "face": "(0001)", "cells_in_the_ending": 2, "outer_planes_before_relaxing": "K, Te₂ at 2.3 Å", "on_the_relaxed_bare_face": "each element's outermost atom lies at a depth of 0.0 Å for K, 1.9 Å for Te and 3.7 Å for La", "hse06_gap_eV": 1.96, "r2scan_rvv10_gap_without_spin_orbit_coupling_eV": 1.93, "spin_orbit_coupling_included": true, "bare_ionisation_energy_eV": 2.62, "bare_electron_affinity_eV": 0.66}, "film": {"formula": "CuTe", "space_group": "Pmmn", "lattice_lengths_A": [3.195, 3.984, 7.101], "face": "(001)", "cells_in_the_ending": 1, "outer_planes_before_relaxing": "Te, Cu at 1.7 Å, Cu at 2.2 Å", "on_the_relaxed_bare_face": "each element's outermost atom lies at a depth of 0.0 Å for Te and 1.6 Å for Cu", "note": "The lattice lengths are the unstrained crystal's, and the bare levels the strained film's.", "bare_work_function_eV": 4.67}, "fit": "6 cells of CuTe(001) on 4 of KLaTe₂(0001), with [010] along [1-100], in 76.3 Å² and 96 atoms; the film is strained by +2.0% and −2.1% in the plane and −0.3% along its normal", "values": {"electron_barrier_eV": 2.04, "hole_barrier_eV": -0.08, "work_of_separation_J_per_m2": 0.3, "shortest_distance_across_A": 3.51, "interface_dipole_eV": 1.98}, "standard_errors": {"electron_barrier_eV": 0.2, "hole_barrier_eV": 0.2, "interface_dipole_eV": 0.2}, "definitions": {"electron_barrier_eV": "The substrate's conduction edge less the Fermi level.", "hole_barrier_eV": "The Fermi level less the substrate's valence edge.", "work_of_separation_J_per_m2": "The energy to part the interface into two relaxed slabs, with the film still strained.", "shortest_distance_across_A": "The shortest distance between an atom of the substrate and one of the film.", "interface_dipole_eV": "How far joining raises the film's levels against the substrate's, from where a common vacuum level puts them.", "standard_errors": "Rough allowances for tied endings, a field in a slab, charge in r²SCAN's bands or a semimetal's gap on the k-mesh. They aren't statistical, and leave out the method's own error."}, "search": ["the learned potential PET-MAD, with D3's dispersion, relaxed 32 placings, and has a work of separation of 0.44 J/m² for this one", "KLaTe₂(0001) is made neutral by a partly filled outer plane, and ends, before relaxing and in 2 cells of its face, in K, Te₂ at 2.3 Å", "CuTe ends, before relaxing and in one cell of its face, in Te, Cu at 1.7 Å, Cu at 2.2 Å"], "other_endings": [], "bonding": "shortest distance across 3.51 Å (Te–K, the film's atom first); contacts within 1.17 times their covalent radii and 0.7 Å of both atoms' shortest: Te–K 5.2 per nm² at 3.51–3.54 Å", "structure": {"cell_A": [[-7.038, -4.063, 0.0], [4.692, -8.126, 0.0], [0.0, 0.0, 50.4]], "symbols": "K Te Te La La Te Te K K Te Te La La Te Te K K Te Te La La Te Te K K Te Te La La Te Te K K Te Te La La Te Te K K Te Te La La Te Te K Te Cu Cu Te Te Cu Cu Te Te Cu Cu Te Te Cu Cu Te Te Cu Cu Te Te Cu Cu Te Te Cu Cu Te Te Cu Cu Te Te Cu Cu Te Te Cu Cu Te Te Cu Cu Te Te Cu Cu Te", "substrate_atoms": 48, "positions_from_the_learned_potential_A": [[-2.37, -4.08, 6.66], [-4.71, -5.43, 8.59], [0.01, -5.41, 8.55], [0.02, -2.7, 10.33], [-2.37, -6.79, 10.35], [-2.35, -4.06, 12.11], [-4.69, -8.13, 12.11], [-0.0, -5.42, 14.38], [-4.69, -5.42, 14.38], [-2.35, -6.77, 16.64], [-0.0, -2.71, 16.64], [2.35, -4.06, 18.42], [-2.35, -4.06, 18.42], [0.0, -5.42, 20.2], [-4.69, -5.42, 20.2], [-0.0, -2.71, 22.46], [-2.35, -6.77, 22.46], [-2.35, -4.06, 24.73], [2.35, -4.06, 24.73], [-4.71, -5.44, 26.54], [0.01, -5.41, 26.51], [-0.01, -2.71, 28.21], [-2.34, -6.76, 28.26], [-2.37, -3.99, 30.33], [-0.03, -8.15, 6.66], [-2.36, -9.49, 8.59], [-2.33, -1.35, 8.55], [2.36, -6.77, 10.33], [-4.71, -2.72, 10.35], [0.0, -8.13, 12.11], [-2.35, -12.19, 12.11], [2.35, -9.48, 14.38], [-2.35, -9.48, 14.38], [-0.0, -10.84, 16.64], [2.35, -6.77, 16.64], [4.69, -8.13, 18.42], [-0.0, -8.13, 18.42], [2.35, -9.48, 20.2], [-2.35, -9.48, 20.2], [2.35, -6.77, 22.46], [-0.0, -10.84, 22.46], [-0.0, -8.13, 24.73], [4.69, -8.13, 24.73], [-2.37, -9.49, 26.55], [-2.33, -1.35, 26.5], [2.34, -6.78, 28.21], [-4.7, -2.71, 28.22], [0.05, -8.18, 30.31], [-1.16, -6.15, 43.74], [-2.92, -7.16, 42.11], [-1.94, -4.79, 41.52], [-3.7, -5.81, 39.91], [-1.17, -6.15, 36.87], [-2.9, -7.17, 35.26], [-1.94, -4.79, 34.65], [-3.71, -5.84, 33.04], [2.36, -4.12, 43.74], [0.6, -5.13, 42.11], [1.58, -2.76, 41.52], [-0.18, -3.78, 39.91], [2.36, -4.11, 36.86], [0.6, -5.15, 35.26], [1.57, -2.76, 34.68], [-0.15, -3.79, 33.04], [0.41, -8.86, 43.74], [-1.36, -9.87, 42.11], [-0.37, -7.5, 41.52], [-2.13, -8.52, 39.91], [0.4, -8.86, 36.85], [-1.34, -9.89, 35.23], [-0.37, -7.51, 34.65], [-2.16, -8.51, 33.04], [3.92, -6.83, 43.74], [2.16, -7.84, 42.11], [3.15, -5.47, 41.52], [1.39, -6.49, 39.91], [3.93, -6.84, 36.85], [2.16, -7.86, 35.24], [3.15, -5.49, 34.68], [1.4, -6.46, 33.04], [-2.72, -3.45, 43.74], [-4.48, -4.46, 42.11], [-3.5, -2.08, 41.52], [-5.26, -3.1, 39.91], [-2.73, -3.44, 36.84], [-4.49, -4.42, 35.22], [-3.52, -2.06, 34.63], [-5.27, -3.11, 32.99], [0.8, -1.41, 43.74], [-0.96, -2.42, 42.11], [0.02, -0.05, 41.52], [-1.74, -1.07, 39.91], [0.79, -1.4, 36.83], [-0.99, -2.4, 35.22], [-0.01, -0.02, 34.63], [-1.75, -1.07, 32.99]], "relaxed_positions_A": [[-2.37, -4.08, 6.66], [-4.71, -5.43, 8.59], [0.01, -5.41, 8.55], [0.02, -2.7, 10.33], [-2.37, -6.79, 10.35], [-2.35, -4.06, 12.11], [-4.69, -8.13, 12.11], [0.0, -5.42, 14.38], [-4.69, -5.42, 14.38], [-2.35, -6.77, 16.64], [0.0, -2.71, 16.64], [2.35, -4.06, 18.42], [-2.35, -4.06, 18.42], [0.0, -5.42, 20.2], [-4.69, -5.42, 20.2], [0.0, -2.71, 22.46], [-2.35, -6.77, 22.46], [-2.35, -4.06, 24.73], [2.35, -4.06, 24.73], [-4.7, -5.43, 26.52], [0.01, -5.41, 26.53], [0.01, -2.7, 28.27], [-2.35, -6.77, 28.3], [-2.38, -4.0, 30.31], [-0.03, -8.15, 6.66], [-2.36, -9.49, 8.59], [-2.33, -1.35, 8.55], [2.36, -6.77, 10.33], [-4.71, -2.72, 10.35], [0.0, -8.13, 12.11], [-2.35, -12.19, 12.11], [2.35, -9.48, 14.38], [-2.35, -9.48, 14.38], [0.0, -10.84, 16.64], [2.35, -6.77, 16.64], [4.69, -8.13, 18.42], [0.0, -8.13, 18.42], [2.35, -9.48, 20.2], [-2.35, -9.48, 20.2], [2.35, -6.77, 22.46], [0.0, -10.84, 22.46], [0.0, -8.13, 24.73], [4.69, -8.13, 24.73], [-2.36, -9.48, 26.52], [-2.33, -1.35, 26.51], [2.36, -6.77, 28.27], [-4.71, -2.72, 28.25], [0.04, -8.19, 30.3], [-1.17, -6.16, 43.83], [-2.93, -7.17, 42.21], [-1.94, -4.79, 41.62], [-3.7, -5.81, 40.0], [-1.16, -6.15, 36.85], [-2.91, -7.17, 35.25], [-1.95, -4.79, 34.63], [-3.72, -5.83, 33.03], [2.35, -4.12, 43.83], [0.59, -5.13, 42.21], [1.58, -2.76, 41.62], [-0.18, -3.78, 40.0], [2.36, -4.12, 36.85], [0.6, -5.15, 35.25], [1.57, -2.75, 34.67], [-0.15, -3.77, 33.03], [0.4, -8.86, 43.83], [-1.36, -9.87, 42.21], [-0.38, -7.5, 41.62], [-2.14, -8.52, 40.0], [0.4, -8.86, 36.84], [-1.33, -9.9, 35.23], [-0.37, -7.52, 34.63], [-2.17, -8.52, 33.03], [3.92, -6.83, 43.83], [2.16, -7.84, 42.21], [3.14, -5.47, 41.62], [1.38, -6.49, 40.0], [3.93, -6.83, 36.85], [2.17, -7.87, 35.23], [3.16, -5.49, 34.67], [1.4, -6.46, 33.03], [-2.73, -3.45, 43.83], [-4.49, -4.46, 42.21], [-3.51, -2.08, 41.62], [-5.27, -3.1, 40.0], [-2.73, -3.44, 36.83], [-4.5, -4.42, 35.22], [-3.52, -2.07, 34.6], [-5.28, -3.1, 32.97], [0.79, -1.42, 43.83], [-0.97, -2.43, 42.21], [0.01, -0.05, 41.62], [-1.75, -1.07, 40.0], [0.79, -1.4, 36.83], [-0.99, -2.39, 35.22], [0.0, -0.03, 34.61], [-1.74, -1.06, 32.97]], "largest_force_eV_per_A": 0.038}, "notes_on_the_results": {"known_limit": "Against measurements of liquid metals on crystals with a gap, this method's works of separation did worse than predicting no change. They are those of ideal, clean faces, and can be many times the measured ones, above all on diamond, SiC and nitrides. Our DFT code often warns that a k-mesh, which is shifted off Γ, lacks the crystal's symmetry. For 107 bulk crystals with that warning, the HSE06 gaps were within 0.1 eV of VASP's. Its effect on the slabs is untested. ", "warnings": ["KLaTe₂'s bare levels, and so the dipole, are those of its partly filled plane, and may be far from a real surface's. So may the line-up, where the crystals hardly bond.", "The Fermi level has reached r²SCAN's own valence band, whose carriers hold it back, so the barriers are less sure. The edges are read just behind the relaxed atoms.", "A negative barrier's size isn't reliable, since the edges were corrected after the charge had settled, and the k-mesh misses the band's extremum. It means that there is little or no barrier, and that the other is about the gap."]}, "run_times": ["structure search with the learned potential PET-MAD and D3 (96 atoms): 88 s on 16 vCPUs (AMD EPYC).", "r²SCAN+rVV10 potentials and edges of a bulk crystal in our DFT code (4 atoms): 5 s on 16 vCPUs (AMD EPYC).", "HSE06 band edges of a bulk crystal in our DFT code (4 atoms): 9 s on 16 vCPUs (AMD EPYC).", "r²SCAN+rVV10 relaxation of a slab in our DFT code, 3 runs (48 to 96 atoms): 28 to 286 s each on 16 vCPUs (AMD EPYC, Intel Xeon).", "r²SCAN+rVV10 single point of a slab in our DFT code, 3 runs (48 to 96 atoms): 75 to 735 s each on 16 vCPUs (Intel Xeon)."]}